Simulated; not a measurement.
{"film": "amorphous In–Ga–Zn oxide (In:Ga:Zn = 4:2:3)", "defect": "an added O₂ molecule", "series": "O₂ molecules in amorphous In–Ga–Zn oxide (In:Ga:Zn = 4:2:3), from site to site", "method": "Plane-wave PAW DFT in our DFT code, at the one k-point (¼, ¼, ¼) and at the film's own fixed lattice. r²SCAN found the structures, with the middle of a smooth cutoff at 330 eV in the searches and then at 540 eV. HSE06, DD-PBE0 and HISS are single points at those structures, at 510 eV. DD-PBE0 has 1/ε∞ = 0.267 of exact exchange, by the film's calculated ε∞, and HISS is a double range-separated hybrid. An even number of electrons was relaxed without spin, and then tested for a lower magnetic state in r²SCAN, but not in the hybrids. \"HSE06, relaxed\" is no single point, but has each structure converged again in HSE06. At each charge DFT relaxed starting structures about the site. Where a first round of those gave a form of the wanted sort, with an even number of electrons, a learned potential proposed more. The lowest form of that sort was taken, which needn't be the lowest in the cell. Where hops were searched, it then settled, step by step, into any lower minimum that it reaches with its charge kept, either over less than 0.2 eV or, if that minimum is no hop away, by a way no higher than its lowest hop. The film wasn't annealed about it. The two added O stay bonded: as a molecule at 0, a superoxide at −1 and a peroxide at −2. Unlike other even forms, the molecule was relaxed with spin, as a triplet, and has to keep at least 1.4 of its spin of 2 on its own atoms. Two separate added O may lie lower, and so may the charge −4, as two oxide ions. The first starts lay within about 3.5 Å of the chosen O, and were followed wherever they relaxed to. No dispersion correction was added, which would lower a molecule's energy in the film. Its turning and rattling are treated as harmonic vibrations, which is crude in a wide void. A hop moves the defect by over 1.5 Å, or changes which anions are bonded to each other. It keeps its charge all the way, and in r²SCAN has a barrier back of at least 0.15 eV. Ways on which the charge leaves for a band weren't aimed at, and don't count. A hop may only cross the void that it's in, and leaving that can take several times as much, so the lowest doesn't show how mobile it is. It starts beside its cell's widest void, so the barriers to leaving that are probably higher than those between narrower places. Only the triplet's moves to other voids were aimed at, and at most sites only to those in which the molecule has at least 1.6 of its spin. That shuts out narrow voids, and any where it shares its spin with the film's O. A way counts if it keeps 1.4 at every minimum, though it may have less at a saddle. Splitting, or bonding to the film's O as a singlet, may be easier. A hop's barrier is r²SCAN's highest saddle over the start, with no zero-point energy or correction for images. Where it has several, those within 0.1 eV of that one were tested too, and some lower ones, as where its prefactor is large. Its rate adds the waiting time over any of them that lengthens the wait by a quarter or more in some method. An untested one may still be the slowest. A rate is along that one way, and counts no time in any minimum but the start. A hop's end may fall further. A single hop may be undone, so these aren't the activation energies of diffusion. Climbing-image nudged elastic bands (NEBs) ran towards the likeliest neighbouring minima. A saddle was sought at each hump, and any that converged was relaxed down both sides, until saddles, or NEBs with no hump, joined the two ends, or a few rounds had run. The lowest hops found are given, with each sort of end in turn. Rates are from harmonic transition-state theory with quantum modes and no thermal expansion, times Skodje and Truhlar's tunnelling factor for a parabolic barrier. A prefactor is one saddle's rate divided by exp(−barrier/kT), so it includes the zero-point energy, which the barrier leaves out. Every method's rate has r²SCAN's prefactor, in which any other mode within 15 cm⁻¹ of zero counts as 15. The modes are the whole cell's, at the lower cutoff. Structures and charges are r²SCAN's. A way that was still unjoined after a few rounds of NEBs was dropped, unless those put it under every joined hop, in which case more were run. In, Ga and Zn count as bonded to O, F or N within 2.65, 2.35 and 2.5 Å, and to Cl within 0.35 more. Two anions are bonded within 2.1 Å, or 2.3 with Cl. A metal's count of O leaves out an added O₂. Its bond to O is broken or made if it passes that length by 0.15 Å on both sides.", "film's_making": "The film is modelled by 6 cubic, periodic and stoichiometric cells of 168 atoms, with no surface and no hydrogen of their own. A learned potential cooled each from a melt, at 10 K/ps from 1,900 to 700 K, at no pressure. 2 more of this film's cells were dropped for beginning to crystallise. r²SCAN relaxed the cells to zero pressure, though a cube keeps a shear stress of about 1 GPa, and aged them: it put a vacancy (neutral, and +2) or a proton at each O, or a hydride beside each metal atom, relaxed, undid that and relaxed again, and kept any form that was over 0.04 eV lower with no O–O or metal–metal bond. A wider search can still find lower ones. A sputtered or ALD film isn't made so, and its structure may differ.", "known_errors": "At 14 sites of seven such defects in two compositions, r²SCAN's search was repeated with about twice the starts and paths. Two, of F and Cl in an O's place, found lower starts and hadn't ended. Of the others' 14 lowest barriers, eight stayed within 0.05 eV, and six fell, by 3 to 23%, so a lower hop is often missed. Converged again in cells four times as large, in r²SCAN at the lower cutoff, 13 barriers moved by 0.06 eV (root mean square; 4% of their mean), and one of them by about 20%. Another, which moves 26 atoms, didn't converge there. At the same structures, 94 r²SCAN barriers, none of them O₂'s, differed in VASP by 0.05 eV (root mean square; 4% of their mean), and the oxide ion's by 9%. Against the RPA at the same structures, 131 barriers of F, Cl, N₂ and the oxide ion differed by 8% in r²SCAN, 4% in HSE06, 5% in DD-PBE0 and 14% in HISS (root mean squares, over their mean of 1.3 eV). These defects' prefactors weren't tested, and nor was the harmonic approximation.", "lab_check": "We know of no measured barrier or rate that is surely this defect's, so these values are unchecked.", "cell": {"atoms": "In32 Ga16 Zn24 O96", "side_Å": 13.0, "film's_density_g/cm³": 6.04}, "site": "cell 3, site 128, an O that was chosen beside its cell's widest void", "charges": [{"charge": "0", "start": {"it_is": "a triplet O₂ molecule", "bonds": ["O–O at 1.215 Å"], "its_anions": [{"atom": "O", "its_metals_(and_how_many_O_each_has)": "none", "Bader_charge_e": -0.01, "spin": 0.96}, {"atom": "O", "its_metals_(and_how_many_O_each_has)": "In at 2.58 Å (4 O)", "Bader_charge_e": -0.16, "spin": 0.79}]}, "other_charges'_lowest_forms,_with_electrons_at_the_conduction_edge": {"−1": {"away_Å": 1.5, "over_this_start,_with_that_move_but_no_barrier_eV": {"r²SCAN": -0.63, "HSE06": -0.88, "DD-PBE0": -1.25, "HISS": -1.37, "HSE06, relaxed": -0.91}}, "−2": {"away_Å": 1.7, "over_this_start,_with_that_move_but_no_barrier_eV": {"r²SCAN": -1.08, "HSE06": -1.55, "DD-PBE0": -2.29, "HISS": -2.47, "HSE06, relaxed": -1.59}}}, "search": "12 relaxations at neighbouring places, 6 NEBs and 4 saddles, some of which may be the same", "hops": "None with a converged saddle, and its charge and spin kept all the way, was found within about 3.5 eV, which doesn't show that there is none.", "notes": ["r²SCAN's search also met a minimum 0.15 eV under the start, with the defect 5.2 Å away and 4 of the atoms moved by over 0.5 Å.", "In r²SCAN, HSE06, DD-PBE0, HISS and relaxed HSE06, another charge's lowest form lies under this one, so it may sooner change its charge in a film that has free electrons. Doing so in place may take more."]}], "note_on_the_runs": "A run of rough relaxations has up to four, with the time of all and the steps of the longest.", "run_times": ["rough r²SCAN relaxations of a search, in our DFT code, 3 runs (170 atoms): 823 to 1,848 s each on 8 vCPUs (AMD EPYC, Intel Xeon).", "rough r²SCAN bands, with their saddles and descents, in our DFT code, 6 runs (170 atoms): 364 to 12,026 s each on 8 vCPUs (AMD EPYC, Intel Xeon)."]}